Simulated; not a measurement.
{"formula": "SrYZn4", "space_group": "P6/mmm", "property": "Bader charges", "method": {"name": "r²SCAN, with Bader's analysis of the density", "program": "our DFT code", "known_error": "In our tests on over 100 crystals, our DFT code's and VASP's mean charges of an element differed by 0.01 e in the median, and by about 0.3 e at most, in perchlorates, where our DFT code's match a calculation with all the electrons."}, "notes": ["A Bader charge is not an oxidation state: in a salt it's usually smaller, and in an alloy it also counts how the atoms share the space.", "Our own script averages the atoms' charges, and gives any maximum of the density on a bond between two like atoms of a non-metal or metalloid to those atoms.", "Electrons between the atoms, as in an electride, count as an atom's unless the density has a maximum there."], "values": {"mean_charges_e": {"Sr": 1.38, "Y": 1.57, "Zn": -0.74}, "mean_basin_volumes_Å3": {"Sr": 21.7, "Y": 15.9, "Zn": 24.1}}, "structure": {"cell": {"a": 4.535, "c": 7.534}, "sites": [["Sr", "1a", 0, 0, 0], ["Y", "1b", 0, 0, 0.5], ["Zn", "4h", "1/3", "2/3", 0.3033]], "relaxed_in": "r²SCAN", "starting_structure": "a guess, made by putting other elements into another crystal's structure, and relaxing or resizing it with learned potentials"}, "ground_state": {"method": "r²SCAN", "program": "our DFT code", "energy_above_hull_meV_per_atom": 0, "magnetic_order": "none"}, "run_times": {"this_property": ["Our DFT code, r²SCAN single point with Bader charges (6 atoms, 847 k-points): 11 s on 4 vCPUs (AMD EPYC)."]}}